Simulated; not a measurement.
{"material": "P6₃/mmc Ti(10-10) on P2₁/c ZrO₂(110)", "family": "metals on semiconductors and insulators", "design": {"substrate": "ZrO2", "film": "Ti", "fit": 1}, "method": "One abrupt interface between two stoichiometric slabs in vacuum, at 0 K, with the film strained to the substrate. Indices are on the axes of each space group's standard setting. Each crystal was relaxed beforehand in r²SCAN+rVV10 in VASP. The learned potential PET-MAD ranked its faces and endings, and with D3 chose the arrangement, and but for magnetic metals and some other magnets set the film's thinning and inner displacements and each slab's far face, which DFT holds as they are. r²SCAN+rVV10 in our DFT code (PAW, 480 eV, dipole correction) relaxed up to 6 Å on each side of the interface, and the same atoms of each slab alone, for up to three pairs of endings. The values are those of the pair with the highest work of separation less the cost of its two cuts, which is the potential's less what the bare slabs gain in DFT. Band edges are those of the unstrained bulk crystals in HSE06, plus any spin–orbit shift from r²SCAN in VASP, lined up by the atoms' potentials in each slab's middle, and followed to the interface along any field there.", "check_against_measurements": {"summary": "The barriers were compared with published measurements on 249 pairs, whatever face was measured and with a pair's two barriers related by its measured gap, and were 0.45 eV off for electrons and 0.53 for holes (root mean square), with the largest misses on wide gaps. Their differences between two substrates under one metal beat predicting none, though for electrons only narrowly without the gaps of over 5 eV, but those between two metals on one substrate didn't: they were 0.44 eV off against 0.38, though 70% of those measured at 0.2 eV or more had the right sign. The works were compared with those of 62 pairs, mostly from liquid drops on ceramics or glass and then raised by 28% (the median by which the solid metals' calculated surface energies exceed their liquids' measured surface tensions), and were 0.76 J/m² too high on average, most of all on nitrides, SiC and diamond, and their differences were worse than predicting none (1.04 against 0.54 J/m²). The dipole is unchecked. Where two metals' barriers were calculated to differ by 0.65 eV or more, the measured difference was typically a third of that, so a ranking of metals is the calculation's, and may not hold in real contacts. The 25 electron barriers that were calculated at 0.6 eV or less, with 1.5 eV or more for holes, were 0.5 eV too low on average. About a fifth of the library was added after this comparison: most of its magnets, ordered alloys and semimetals, every crystal of over 24 atoms, and those with Pr, Nd or a noble gas. Eleven electron barriers with those metals, seven of them Cr's, were then 0.77 eV off, or 0.43 without Cr on BN, which was 2.2 eV too low. Three more were stopped unfinished.", "properties": {"electron barrier": {"bar": "missed, with an error in a change of substrate of 0.63 eV, against a bar of 0.40 and 1.31 for predicting no change", "least_change_taken_as_resolved": "0.65 eV"}, "hole barrier": {"bar": "missed, with an error in a change of substrate of 0.80 eV, against a bar of 0.40 and 1.71 for predicting no change", "least_change_taken_as_resolved": "0.8 eV"}}, "failed": {"a barrier's change between two metals on one substrate": "an error of 0.44 eV, against a bar of 0.40 and 0.38 for predicting no change", "work of separation": "an error in a change of 1.04 J/m², against a bar of 0.45 and 0.54 for predicting no change"}}, "known_limit": "Against measurements of liquid metals on crystals with a gap, this method's works of separation did worse than predicting no change. They are those of ideal, clean faces, and can be many times the measured ones, above all on diamond, SiC and nitrides.", "warnings": ["Nothing tests how far the two crystals would react in time, or whether this interface could be grown. Other faces, endings or oxygen contents can give very different values."], "substrate": {"formula": "ZrO2", "space_group": "P2_1/c", "lattice_lengths_A": [5.141, 5.22, 5.318], "face": "(110)", "cells_in_the_ending": 1, "outer_planes_before_relaxing": "ZrO₃, Zr at 0.5 Å, O at 0.8 Å, O at 1.5 Å", "on_the_relaxed_bare_face": "each element's outermost atom lies at a depth of 0.0 Å for O and 0.4 Å for Zr", "hse06_gap_eV": 5.2, "r2scan_rvv10_gap_without_spin_orbit_coupling_eV": 4.13, "spin_orbit_coupling_included": true, "bare_ionisation_energy_eV": 6.92, "bare_electron_affinity_eV": 1.71}, "film": {"formula": "Ti", "space_group": "P6_3/mmc", "lattice_lengths_A": [2.93, 2.93, 4.638], "face": "(10-10)", "cells_in_the_ending": 1, "outer_planes_before_relaxing": "Ti, Ti at 0.8 Å, Ti at 2.5 Å", "note": "The lattice lengths are the unstrained crystal's, and the bare levels the strained film's.", "bare_work_function_eV": 3.78}, "fit": "3 cells of Ti(10-10) on 1 of ZrO₂(110), with [1-21-3] along [001], in 38.7 Å² and 90 atoms; the film is strained by −1.9% and −3.2% in the plane and +3.1% along its normal", "values": {"electron_barrier_eV": 1.18, "hole_barrier_eV": 4.02, "work_of_separation_J_per_m2": 2.77, "shortest_distance_across_A": 2.06, "interface_dipole_eV": 0.88}, "standard_errors": {}, "definitions": {"electron_barrier_eV": "The substrate's conduction edge less the Fermi level.", "hole_barrier_eV": "The Fermi level less the substrate's valence edge.", "work_of_separation_J_per_m2": "The energy to part the interface into two relaxed slabs, with the film still strained.", "shortest_distance_across_A": "The shortest distance between an atom of the substrate and one of the film.", "interface_dipole_eV": "How far joining raises the film's levels against the substrate's, from where a common vacuum level puts them."}, "search": ["the learned potential PET-MAD, with D3's dispersion, relaxed 32 placings, and has a work of separation of 3.10 J/m² for this one", "ZrO₂ ends, before relaxing and in one cell of its face, in ZrO₃, Zr at 0.5 Å, O at 0.8 Å, O at 1.5 Å", "Ti ends, before relaxing and in one cell of its face, in Ti, Ti at 0.8 Å, Ti at 2.5 Å"], "other_endings": [], "bonding": "shortest distance across 2.06 Å (Ti–O, the film's atom first); contacts within 1.17 times their covalent radii and 0.7 Å of both atoms' shortest: Ti–O 18.1 per nm² at 2.06–2.25 Å, Ti–Zr 7.7 per nm² at 2.79–3.51 Å", "structure": {"cell_A": [[5.318, 0.0, 0.0], [-0.831, 7.28, 0.0], [0.0, 0.0, 43.2]], "symbols": "O O O Zr Zr O O Zr Zr O O O O O O Zr Zr O O Zr Zr O O O O O O Zr Zr O O Zr Zr O O O O O O Zr Zr O O Zr Zr O O O O O O Zr Zr O O Zr Zr O O O Ti Ti Ti Ti Ti Ti Ti Ti Ti Ti Ti Ti Ti Ti Ti Ti Ti Ti Ti Ti Ti Ti Ti Ti Ti Ti Ti Ti Ti Ti", "substrate_atoms": 60, "positions_from_the_learned_potential_A": [[2.78, 4.17, 6.78], [0.26, 4.27, 6.83], [3.08, 7.17, 6.91], [1.43, 2.59, 7.15], [1.54, 5.93, 7.28], [1.3, 0.49, 7.11], [-0.24, 2.27, 8.27], [4.1, 4.09, 8.4], [4.94, 0.22, 8.56], [2.44, 2.71, 8.8], [0.06, 5.82, 8.87], [2.69, 5.72, 8.98], [3.74, 0.65, 10.33], [1.09, 0.74, 10.41], [4.1, 3.64, 10.5], [1.44, 6.25, 10.64], [2.37, 2.4, 10.84], [1.44, 4.22, 11.08], [-0.31, 5.97, 11.81], [4.96, 0.51, 12.12], [-0.3, 3.96, 12.31], [2.35, 6.59, 12.42], [0.93, 2.19, 12.53], [3.59, 2.24, 12.58], [3.73, 4.42, 13.98], [1.07, 4.47, 14.03], [4.96, 0.07, 14.14], [2.3, 2.69, 14.24], [2.35, 6.15, 14.44], [2.3, 0.69, 14.75], [0.53, 2.43, 15.45], [-0.36, 4.26, 15.76], [0.53, 0.43, 15.95], [3.18, 3.06, 16.06], [0.93, 5.93, 16.17], [3.59, 5.98, 16.22], [4.56, 0.88, 17.61], [1.9, 0.94, 17.67], [-0.36, 3.81, 17.78], [2.3, 6.44, 17.88], [3.19, 2.61, 18.07], [2.3, 4.44, 18.38], [0.52, 6.17, 19.1], [0.48, 0.74, 19.34], [0.54, 4.18, 19.59], [3.19, 6.8, 19.7], [1.79, 2.38, 19.86], [4.43, 2.47, 19.88], [4.55, 4.58, 21.35], [1.9, 4.64, 21.28], [0.52, 0.24, 21.35], [3.14, 2.96, 21.51], [3.3, 6.34, 21.66], [3.3, 0.97, 22.01], [1.41, 2.61, 22.89], [0.48, 4.53, 23.19], [1.58, 0.53, 23.05], [3.82, 3.53, 23.76], [1.94, 6.07, 23.28], [4.57, 6.3, 23.6], [2.92, 0.03, 36.42], [0.27, 0.02, 35.43], [1.36, 6.11, 33.93], [4.01, 6.1, 32.88], [2.94, 0.04, 31.32], [0.28, 0.03, 30.29], [1.25, 6.26, 28.56], [3.86, 5.96, 27.61], [3.0, 0.46, 26.24], [-0.45, 7.16, 25.54], [4.42, 2.46, 36.42], [1.76, 2.45, 35.43], [3.68, 1.25, 33.93], [1.02, 1.25, 32.88], [4.43, 2.46, 31.32], [1.77, 2.46, 30.29], [3.71, 1.18, 28.75], [0.91, 1.56, 27.61], [4.62, 2.66, 25.45], [1.97, 2.71, 24.92], [0.6, 4.89, 36.42], [3.26, 4.88, 35.43], [-0.14, 3.68, 33.93], [2.52, 3.68, 32.88], [0.61, 4.89, 31.32], [3.27, 4.89, 30.29], [-0.03, 3.79, 28.85], [2.88, 3.45, 27.53], [0.76, 4.71, 26.39], [3.03, 5.29, 24.84]], "relaxed_positions_A": [[2.78, 4.17, 6.78], [0.26, 4.27, 6.83], [3.08, 7.17, 6.91], [1.43, 2.59, 7.15], [1.54, 5.93, 7.28], [1.3, 0.49, 7.11], [-0.24, 2.27, 8.27], [4.1, 4.09, 8.4], [4.94, 0.22, 8.56], [2.44, 2.71, 8.8], [0.06, 5.82, 8.87], [2.69, 5.72, 8.98], [3.74, 0.65, 10.33], [1.09, 0.74, 10.41], [4.1, 3.64, 10.5], [1.44, 6.25, 10.64], [2.37, 2.4, 10.84], [1.44, 4.22, 11.08], [-0.31, 5.97, 11.81], [4.96, 0.51, 12.12], [-0.3, 3.96, 12.31], [2.35, 6.59, 12.42], [0.93, 2.19, 12.53], [3.59, 2.24, 12.58], [3.73, 4.42, 13.98], [1.07, 4.47, 14.03], [4.96, 0.07, 14.14], [2.3, 2.69, 14.24], [2.35, 6.15, 14.44], [2.3, 0.69, 14.75], [0.53, 2.43, 15.45], [-0.36, 4.26, 15.76], [0.53, 0.43, 15.95], [3.18, 3.06, 16.06], [0.93, 5.93, 16.17], [3.59, 5.98, 16.22], [4.56, 0.88, 17.61], [1.9, 0.94, 17.67], [-0.36, 3.81, 17.78], [2.3, 6.44, 17.88], [3.19, 2.61, 18.07], [2.3, 4.44, 18.38], [0.5, 6.16, 19.07], [0.48, 0.74, 19.36], [0.56, 4.18, 19.65], [3.17, 6.84, 19.69], [1.8, 2.36, 19.85], [4.44, 2.49, 19.88], [4.62, 4.53, 21.47], [2.05, 4.64, 21.09], [0.55, 0.21, 21.34], [3.14, 2.96, 21.54], [3.3, 6.3, 21.65], [3.33, 0.96, 22.05], [1.43, 2.63, 22.9], [0.31, 4.51, 23.51], [1.59, 0.47, 23.05], [3.72, 3.5, 23.94], [1.88, 5.97, 23.2], [4.45, 6.37, 23.62], [2.74, 0.05, 36.56], [0.08, 0.04, 35.57], [1.17, 6.12, 34.07], [3.83, 6.12, 33.01], [2.75, 0.05, 31.46], [0.09, 0.05, 30.43], [1.15, 6.19, 28.8], [3.76, 6.05, 27.8], [2.8, 0.42, 26.34], [-0.66, 7.22, 25.52], [4.24, 2.48, 36.56], [1.58, 2.47, 35.57], [3.5, 1.27, 34.07], [0.84, 1.27, 33.01], [4.25, 2.48, 31.46], [1.59, 2.48, 30.43], [3.52, 1.24, 28.87], [0.74, 1.45, 27.83], [4.58, 2.71, 25.69], [1.97, 2.76, 24.92], [0.41, 4.9, 36.56], [3.08, 4.89, 35.57], [-0.32, 3.7, 34.07], [2.34, 3.69, 33.01], [0.43, 4.91, 31.46], [3.08, 4.9, 30.43], [-0.22, 3.79, 28.92], [2.65, 3.5, 27.56], [0.6, 4.88, 26.48], [2.89, 5.32, 24.87]], "largest_force_eV_per_A": 0.069}, "run_times": ["structure search with the learned potential PET-MAD and D3 (90 atoms): 208 s on 16 vCPUs (AMD EPYC).", "r²SCAN+rVV10 potentials and edges of a bulk crystal in our DFT code (12 atoms): 6 s on 16 vCPUs (AMD EPYC).", "HSE06 band edges of a bulk crystal in our DFT code (12 atoms): 7 s on 16 vCPUs (AMD EPYC).", "r²SCAN+rVV10 relaxation of a slab in our DFT code, 3 runs (30 to 90 atoms): 24 to 201 s each on 16 vCPUs (AMD EPYC).", "r²SCAN+rVV10 single point of a slab in our DFT code, 3 runs (30 to 90 atoms): 28 to 230 s each on 16 vCPUs (AMD EPYC, Intel Xeon)."]}